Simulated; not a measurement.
{"series": "A film of polar (Pca2₁) Hf₀.₅Zr₀.₅O₂ (001), 8 cation planes thick, at the polar bulk's lattice, between two like electrodes, polarised upwards, with one added O atom between cation planes 1 and 2", "what_changes": "both electrodes", "about": "These values are gathered from the members' own records, and the series may have further members that aren't given here. A pair of members is compared in the methods that have both. The methods disagree on it if two put it in opposite orders, each by more than any stated margin, and it's otherwise too close to tell if one is within that margin. Signs are counted likewise. A percentage is null where the mean size is within the margin. Agreement between methods doesn't show that they're right.", "quantities": [{"quantity": "the energy to make the defect, in eV, against half of O₂", "methods_and_checks": ["Each is a shorted, periodic stack at 0 K, relaxed in r²SCAN+rVV10 in VASP from one domain, with interfaces that the learned potential PET-MAD proposed. The other methods are single points on that structure. The electrodes are strained onto the film, by amounts and in cells that can differ between members. An alloy is one ordered arrangement. A stack with an electrode of pure Fe, Co or Ni has collinear spin, and any other has no spin, even if it's magnetic. A defect can trade electrons with the electrodes, and a charged one is then a sheet of charge, which can cost more than a dilute one would. These energies have no measured values to be checked against. Faces of nearly the same energy can have very different barriers, and the search can miss a lower one. Between HfO₂, Hf₀.₅Zr₀.₅O₂ and ZrO₂ on one electrode, beyond the usual shift between those films, 30% of the barriers differed by over 0.25 eV (14% of their mean), and the worst by 2.5 eV, which can reverse the change on switching. So such a difference may come from the face that was found, and not from the film or electrode."], "members": [{"member": "Mo(110)", "note": "There is one in 79 Å², and the atom is 1.8 Å above the bottom cation plane. Its cell has 79 Å², with an electrode strained by up to 3%. It has doubts on large moves of the atoms near its defect.", "r²SCAN+rVV10": -2.31, "PBEsol": -2.1, "LDA": -2.44, "RPBE": -1.87}, {"member": "Ti-ended TiN(111)", "note": "There is one in 79 Å², and the atom is 2.2 Å above the bottom cation plane. Its cell has 79 Å², with an electrode strained by up to 1%.", "r²SCAN+rVV10": -3.08, "PBEsol": -2.79, "LDA": -3.22, "RPBE": -2.25}, {"member": "W(110)", "note": "There is one in 79 Å², and the atom is 1.7 Å above the bottom cation plane. Its cell has 79 Å², with an electrode strained by up to 2%. It has doubts on large moves of the atoms near its defect.", "r²SCAN+rVV10": -2.24, "PBEsol": -2.06, "LDA": -2.39, "RPBE": -1.83}], "agreement": {"margin": 0.05, "all methods": {"on_each_member's_sign": {"agree": 3, "disagree": 0}, "on_each_pair's_order": {"agree": 2, "disagree": 0, "too_close_to_tell": 1}}, "PBEsol against r²SCAN+rVV10": {"on_each_member's_sign": {"agree": 3, "disagree": 0}, "on_each_pair's_order": {"agree": 2, "disagree": 0, "too_close_to_tell": 1}, "mean_difference": 0.227, "mean_absolute_difference_as_percent_of_the_mean_size": 8.9, "mean_absolute_difference_in_changes_between_members_as_percent_of_their_mean_size": 13.1}, "LDA against r²SCAN+rVV10": {"on_each_member's_sign": {"agree": 3, "disagree": 0}, "on_each_pair's_order": {"agree": 2, "disagree": 0, "too_close_to_tell": 1}, "mean_difference": -0.14, "mean_absolute_difference_as_percent_of_the_mean_size": 5.5, "mean_absolute_difference_in_changes_between_members_as_percent_of_their_mean_size": 2.4}, "RPBE against r²SCAN+rVV10": {"on_each_member's_sign": {"agree": 3, "disagree": 0}, "on_each_pair's_order": {"agree": 2, "disagree": 0, "too_close_to_tell": 1}, "mean_difference": 0.56, "mean_absolute_difference_as_percent_of_the_mean_size": 22.0, "mean_absolute_difference_in_changes_between_members_as_percent_of_their_mean_size": 50.0}}}]}